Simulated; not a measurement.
{"series": "The cleavage of bcc crystals on (1 0 0), with Al on their sites, 1 in 4 cells", "what_changes": "the crystal", "about": "These values are gathered from the members' own records, and the series may have further members that aren't given here. A pair of members is compared in the methods that have both. The methods disagree on it if two put it in opposite orders, each by more than any stated margin, and it's otherwise too close to tell if one is within that margin. Signs are counted likewise. A percentage is null where the mean size is within the margin. Agreement between methods doesn't show that they're right.", "quantities": [{"quantity": "the change in the relaxed work of separation, in eV for each guest", "methods_and_checks": [{"for": ["Fe"], "about": "The work of separation is the energy to part the crystal at a cut, per unit area, and so is the sum of the two new faces' energies. The rigid one moves the two sides apart with no atom relaxed, and the traction is its slope with the opening. The relaxed work's change for each guest is the guest's energy on the new face less that in the crystal, which is the segregation energy in Rice and Wang's theory of embrittlement. A negative one weakens the crystal. The number of guests is fixed, as in a fast fracture, and every cell is neutral. PBEsol relaxed a member in VASP 6.6.1 (a patched build), and any other functional is a single point on its structures, strained to its own lattice but for HSE06 and r²SCAN+rVV10. On the cases calculated so far, the main method missed its check against published measurements, most of them taken from abstracts or at second hand: against solutes' measured enthalpies of segregation to elements' surfaces, the sign was right in 63 of 69. The size was off by 85% (0.33 eV) at the median of 30, and typically 1.7 times the measured one, and the order was right in 87% of the pairs whose measurements differ by over 30%."}, {"for": ["Mo"], "about": "The work of separation is the energy to part the crystal at a cut, per unit area, and so is the sum of the two new faces' energies. The rigid one moves the two sides apart with no atom relaxed, and the traction is its slope with the opening. The relaxed work's change for each guest is the guest's energy on the new face less that in the crystal, which is the segregation energy in Rice and Wang's theory of embrittlement. A negative one weakens the crystal. The number of guests is fixed, as in a fast fracture, and every cell is neutral. r²SCAN relaxed a member in VASP 6.6.1 (a patched build), and any other functional is a single point on its structures, strained to its own lattice but for HSE06 and r²SCAN+rVV10. On the cases calculated so far, the main method missed its check against published measurements, most of them taken from abstracts or at second hand: against solutes' measured enthalpies of segregation to elements' surfaces, the sign was right in 63 of 69. The size was off by 85% (0.33 eV) at the median of 30, and typically 1.7 times the measured one, and the order was right in 87% of the pairs whose measurements differ by over 30%."}], "members": [{"member": "Fe", "note": "r²SCAN+rVV10 gave no result for the clean crystal. Its run crashed, or ran out of time or memory.", "PBEsol": -1.0, "r2SCAN": -0.4, "RPBE": -0.64}, {"member": "Mo", "note": "From either of two starts, a single point for PBEsol's value kept under half the moments of the state that it repeats, so it may be another magnetic state's. From either of two starts, a single point for RPBE's value kept under half the moments of the state that it repeats, so it may be another magnetic state's. r²SCAN gave the host's atoms at the faces moments of up to 0.95 μB, though the crystal isn't a magnet. It tends to overstate metals' magnetism.", "r2SCAN": -1.23, "PBEsol": -1.34, "RPBE": -1.16, "r2SCAN+rVV10": -1.32}], "agreement": {"margin": 0.03, "all methods": {"on_each_member's_sign": {"agree": 2, "disagree": 0}, "on_each_pair's_order": {"agree": 1, "disagree": 0}}, "r2SCAN against PBEsol": {"on_each_member's_sign": {"agree": 2, "disagree": 0}, "on_each_pair's_order": {"agree": 1, "disagree": 0}, "mean_difference": 0.355, "mean_absolute_difference_as_percent_of_the_mean_size": 30.3, "mean_absolute_difference_in_changes_between_members_as_percent_of_their_mean_size": 144.1}, "RPBE against PBEsol": {"on_each_member's_sign": {"agree": 2, "disagree": 0}, "on_each_pair's_order": {"agree": 1, "disagree": 0}, "mean_difference": 0.27, "mean_absolute_difference_as_percent_of_the_mean_size": 23.1, "mean_absolute_difference_in_changes_between_members_as_percent_of_their_mean_size": 52.9}}}, {"quantity": "the change in the peak of the rigid traction, in per cent", "methods_and_checks": [{"for": ["Fe"], "about": "The work of separation is the energy to part the crystal at a cut, per unit area, and so is the sum of the two new faces' energies. The rigid one moves the two sides apart with no atom relaxed, and the traction is its slope with the opening. The relaxed work's change for each guest is the guest's energy on the new face less that in the crystal, which is the segregation energy in Rice and Wang's theory of embrittlement. A negative one weakens the crystal. The number of guests is fixed, as in a fast fracture, and every cell is neutral. PBEsol relaxed a member in VASP 6.6.1 (a patched build), and any other functional is a single point on its structures, strained to its own lattice but for HSE06 and r²SCAN+rVV10. On the cases calculated so far, the main method missed its check against published measurements, most of them taken from abstracts or at second hand: against solutes' measured enthalpies of segregation to elements' surfaces, the sign was right in 63 of 69. The size was off by 85% (0.33 eV) at the median of 30, and typically 1.7 times the measured one, and the order was right in 87% of the pairs whose measurements differ by over 30%."}, {"for": ["Mo"], "about": "The work of separation is the energy to part the crystal at a cut, per unit area, and so is the sum of the two new faces' energies. The rigid one moves the two sides apart with no atom relaxed, and the traction is its slope with the opening. The relaxed work's change for each guest is the guest's energy on the new face less that in the crystal, which is the segregation energy in Rice and Wang's theory of embrittlement. A negative one weakens the crystal. The number of guests is fixed, as in a fast fracture, and every cell is neutral. r²SCAN relaxed a member in VASP 6.6.1 (a patched build), and any other functional is a single point on its structures, strained to its own lattice but for HSE06 and r²SCAN+rVV10. On the cases calculated so far, the main method missed its check against published measurements, most of them taken from abstracts or at second hand: against solutes' measured enthalpies of segregation to elements' surfaces, the sign was right in 63 of 69. The size was off by 85% (0.33 eV) at the median of 30, and typically 1.7 times the measured one, and the order was right in 87% of the pairs whose measurements differ by over 30%."}], "members": [{"member": "Fe", "note": "r²SCAN+rVV10 gave no result for the clean crystal. Its run crashed, or ran out of time or memory.", "PBEsol": -8.8, "r2SCAN": -8.3, "RPBE": -9.1}, {"member": "Mo", "note": "From either of two starts, a single point for PBEsol's value kept under half the moments of the state that it repeats, so it may be another magnetic state's. From either of two starts, a single point for RPBE's value kept under half the moments of the state that it repeats, so it may be another magnetic state's. r²SCAN gave the host's atoms at the faces moments of up to 0.95 μB, though the crystal isn't a magnet. It tends to overstate metals' magnetism.", "r2SCAN": -5.0, "PBEsol": -4.4, "RPBE": -4.8, "r2SCAN+rVV10": -5.2}], "agreement": {"margin": 1.0, "all methods": {"on_each_member's_sign": {"agree": 2, "disagree": 0}, "on_each_pair's_order": {"agree": 1, "disagree": 0}}, "r2SCAN against PBEsol": {"on_each_member's_sign": {"agree": 2, "disagree": 0}, "on_each_pair's_order": {"agree": 1, "disagree": 0}, "mean_difference": -0.05, "mean_absolute_difference_as_percent_of_the_mean_size": 8.3, "mean_absolute_difference_in_changes_between_members_as_percent_of_their_mean_size": 25.0}, "RPBE against PBEsol": {"on_each_member's_sign": {"agree": 2, "disagree": 0}, "on_each_pair's_order": {"agree": 1, "disagree": 0}, "mean_difference": -0.35, "mean_absolute_difference_as_percent_of_the_mean_size": 5.3, "mean_absolute_difference_in_changes_between_members_as_percent_of_their_mean_size": 2.3}}}]}